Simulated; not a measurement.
{"formula": "FrYTe2", "space_group": "R-3m", "property": "orbital make-up of the electronic states", "method": {"name": "r²SCAN+rVV10, with Löwdin's projections of the states", "program": "our DFT code", "known_error": "In our tests on 61 crystals, our DFT code and VASP agreed within 0.05 eV on a centre and 1 point on a share nine times in ten, but another choice of orbitals often changes a share by 10 to 60% of itself, and typically moves a centre by 0.1 eV, or by 0.3 for an early metal's d and 0.7 for a metal's p."}, "notes": ["Our DFT code projects the states on free atoms' orbitals, made orthogonal by Löwdin's method, and our own script averages over energy, so counts and shares are approximate.", "A shell's centre is the mean energy of the middle 80% of its filled states, over all its element's atoms, and its marks are the means around their 10% and 90% points. Its count includes its share of the bonds, so a formally empty shell has one too.", "Energies are from the valence-band top, and states are counted down to −17 eV. A shell may have gaps between its marks, so its centre is a mean and needn't be a level. Weight in a distant band can pull a mark far out, and the centre too.", "The shares of the highest filled and the lowest empty state are means over any states that are degenerate with them. Those within 0.3 eV can differ, since a flatter band nearby can outweigh that state.", "The rest of the states lies in shells that aren't named, such as most elements' outer s, or in no orbital, as between the atoms. Most metals' empty p shells aren't projected on, so their neighbours' counts and shares take in part of that weight.", "The d shell of Y is wide enough to take in part of the neighbours' states, so its weight in the filled states can be too high.", "These states are calculated without spin–orbit coupling, which would split Te 5p.", "The remaining notes are on the crystal's structure and ground state.", "Nearly all the compounds of Fr from which the hull is built are copies of like elements' compounds, so a missing competing phase is likelier than usual.", "The gap in r²SCAN+rVV10 is typically 20 to 30% too narrow, by our tests.", "With spin–orbit coupling a gap in r²SCAN+rVV10 is usually too narrow, so it needn't be nearer the real one than the gap without."], "structure": {"cell": {"a": 4.51, "c": 27.083}, "sites": [["Fr", "3a", 0, 0, 0], ["Y", "3b", 0, 0, 0.5], ["Te", "6c", 0, 0, 0.2292]], "relaxed_in": "r²SCAN+rVV10", "starting_structure": "a guess, made by putting other elements into another crystal's structure, with its cell estimated from like compounds, by learned potentials and a fit to DFT's volumes"}, "values": {"filled_shells": {"Y 4d": {"electrons_per_atom": 1.8, "centre_eV": null, "lower_mark_eV": null, "upper_mark_eV": -1.1}, "Te 5s": {"electrons_per_atom": 1.8, "centre_eV": -10.16, "lower_mark_eV": -10.5, "upper_mark_eV": -9.2}, "Te 5p": {"electrons_per_atom": 4.9, "centre_eV": -1.61, "lower_mark_eV": -2.7, "upper_mark_eV": -0.7}}, "shares_within_0.3_eV_of_the_valence_band_top_percent": {"Te 5p": 94, "Y 4d": 4, "the rest": 2}, "shares_within_0.3_eV_of_the_conduction_band_bottom_percent": {"Y 4d": 69, "Te 5p": 5, "the rest": 25}, "shares_of_the_highest_filled_state_percent": {"Te 5p": 98, "the rest": 2}, "shares_of_the_lowest_empty_state_percent": {"Y 4d": 69, "Te 5p": 4, "the rest": 28}}, "ground_state": {"method": "r²SCAN+rVV10", "program": "our DFT code", "energy_above_hull_meV_per_atom": 0, "magnetic_order": "none"}, "notes_on_the_results": {"notes": ["Part of Y 4d lies far down, among the s bands, which pull its lower mark down to −8.6 eV, and can pull its centre too, which comes out at −2.29 eV, so neither is given as a value."]}, "run_times": {"this_property": ["Our DFT code, r²SCAN+rVV10 single point with density of states (4 atoms, 7×7×7 k-mesh, 14×14×14 k-mesh for the density of states): 8 s on 16 vCPUs (AMD EPYC)."]}}